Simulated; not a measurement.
{"series": "Single impacts of Ar on bare Cu(100), along the normal, aimed at point 1 of an evenly scattered sequence", "what_changes": "the impact's energy", "about": "These values are gathered from the members' own records, and the series may have further members that aren't given here. A pair of members is compared in the methods that have both. The methods disagree on it if two put it in opposite orders, each by more than any stated margin, and it's otherwise too close to tell if one is within that margin. Signs are counted likewise. A percentage is null where the mean size is within the margin. Agreement between methods doesn't show that they're right.", "quantities": [{"quantity": "the share of its energy that the projectile takes away, in %", "methods_and_checks": ["Each value is from one trajectory of a neutral atom into a slab at rest, by Born–Oppenheimer dynamics in VASP in the functional that is named. In r²SCAN this method passed our check against measured scattering and trapping of noble gases on Pt and W, which doesn't test damage or sputtering. The periodic cells are small, which can change what leaves and the damage. Such cells were tested against much larger ones with Ar, on a learned potential. Where either cell lost an atom off its top, both lost as many in about 70%. The counts of broken bonds differed by 28% of their mean. Bonds are judged by distance."], "members": [{"member": "25 eV", "note": "In r²SCAN: The Ar is reflected, and keeps 3.29 eV (13.2% of its energy). Nothing else leaves within 213 fs. No bond is left broken or new.", "r²SCAN": 13.2, "PBEsol": 11.5, "RPBE": 14.3}, {"member": "50 eV", "note": "In r²SCAN: The Ar is reflected, and keeps 1.16 eV (2.3% of its energy). Nothing else leaves within 652 fs. Once relaxed, atoms of the slab that have moved by over 1 Å: 2 Cu (the deepest began 1.8 Å beneath the host's top), of which 1 took a like atom's place. The furthest move is 9.05 Å. Bonds between its remaining atoms that are broken: 15 Cu–Cu. New ones: 7 Cu–Cu (2.38 to 2.55 Å). Its own record lists a doubt.", "r²SCAN": 2.3}]}, {"quantity": "the projectile's greatest depth beneath the host's highest atom, in Å", "methods_and_checks": ["Each value is from one trajectory of a neutral atom into a slab at rest, by Born–Oppenheimer dynamics in VASP in the functional that is named. In r²SCAN this method passed our check against measured scattering and trapping of noble gases on Pt and W, which doesn't test damage or sputtering."], "members": [{"member": "25 eV", "r²SCAN": -0.47, "PBEsol": -0.44, "RPBE": -0.49}, {"member": "50 eV", "note": "Its own record lists a doubt.", "r²SCAN": 0.4}]}, {"quantity": "the greatest kinetic energy of any of the slab's atoms, in eV", "methods_and_checks": ["Each value is from one trajectory of a neutral atom into a slab at rest, by Born–Oppenheimer dynamics in VASP in the functional that is named. In r²SCAN this method passed our check against measured scattering and trapping of noble gases on Pt and W, which doesn't test damage or sputtering."], "members": [{"member": "25 eV", "r²SCAN": 9.19, "PBEsol": 9.24, "RPBE": 9.23}, {"member": "50 eV", "note": "Its own record lists a doubt.", "r²SCAN": 16.18}]}, {"quantity": "the potential energy at the step with the greatest force on the projectile, in eV", "methods_and_checks": ["Single points in VASP on structures from one r²SCAN trajectory for each member, counted from the slab at rest and the projectile far away. All the methods share those structures, and what an impact leaves is partly chance, so their agreement doesn't make a jump between members a trend. No such energy has been checked against a measurement."], "members": [{"member": "25 eV", "r²SCAN": 11.96, "r²SCAN+rVV10": 11.74, "PBEsol": 11.31, "RPBE": 13.1}, {"member": "50 eV", "note": "Its own record lists a doubt.", "r²SCAN": 19.8, "r²SCAN+rVV10": 19.58, "PBEsol": 18.97, "RPBE": 20.99}], "agreement": {"margin": 0.2, "all methods": {"on_each_member's_sign": {"agree": 2, "disagree": 0}, "on_each_pair's_order": {"agree": 1, "disagree": 0}}, "r²SCAN+rVV10 against r²SCAN": {"on_each_member's_sign": {"agree": 2, "disagree": 0}, "on_each_pair's_order": {"agree": 1, "disagree": 0}, "mean_difference": -0.22, "mean_absolute_difference_as_percent_of_the_mean_size": 1.4, "mean_absolute_difference_in_changes_between_members_as_percent_of_their_mean_size": 0.0}, "PBEsol against r²SCAN": {"on_each_member's_sign": {"agree": 2, "disagree": 0}, "on_each_pair's_order": {"agree": 1, "disagree": 0}, "mean_difference": -0.74, "mean_absolute_difference_as_percent_of_the_mean_size": 4.7, "mean_absolute_difference_in_changes_between_members_as_percent_of_their_mean_size": 2.3}, "RPBE against r²SCAN": {"on_each_member's_sign": {"agree": 2, "disagree": 0}, "on_each_pair's_order": {"agree": 1, "disagree": 0}, "mean_difference": 1.16, "mean_absolute_difference_as_percent_of_the_mean_size": 7.3, "mean_absolute_difference_in_changes_between_members_as_percent_of_their_mean_size": 0.6}}}]}